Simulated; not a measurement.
{"formula": "Pd6AlGe", "space_group": "P4/mmm", "property": "Bader charges", "method": {"name": "r²SCAN, with Bader's analysis of the density", "program": "our DFT code", "known_error": "In our tests on over 100 crystals, our DFT code's and VASP's mean charges of an element differed by 0.01 e in the median, and by about 0.3 e at most, in perchlorates, where our DFT code's match a calculation with all the electrons."}, "notes": ["Sites are numbered by element in the order of the structure's list, and are given only where an element's atoms differ by 0.05 e or more.", "A Bader charge is not an oxidation state: in a salt it's usually smaller, and in an alloy it also counts how the atoms share the space.", "Our own script averages the atoms' charges, and gives any maximum of the density on a bond between two like atoms of a non-metal or metalloid to those atoms.", "Electrons between the atoms, as in an electride, count as an atom's unless the density has a maximum there."], "values": {"mean_charges_e": {"Pd": -0.38, "Al": 1.77, "Ge": 0.48}, "charges_of_unlike_sites_e": {"Pd1": -0.55, "Pd2": -0.19, "Pd3": -0.38}, "mean_basin_volumes_Å3": {"Pd": 16.1, "Al": 7.1, "Ge": 13.6}}, "structure": {"cell": {"a": 3.879, "c": 7.786}, "sites": [["Pd", "1a", 0, 0, 0], ["Pd", "1b", 0, 0, 0.5], ["Pd", "4i", 0, 0.5, 0.248], ["Al", "1c", 0.5, 0.5, 0], ["Ge", "1d", 0.5, 0.5, 0.5]], "relaxed_in": "r²SCAN", "starting_structure": "a guess, made by putting other elements into another crystal's structure, and relaxing or resizing it with learned potentials"}, "ground_state": {"method": "r²SCAN", "program": "our DFT code", "energy_above_hull_meV_per_atom": 69, "magnetic_order": "none"}, "run_times": {"this_property": ["Our DFT code, r²SCAN single point with Bader charges (8 atoms, 810 k-points): 26 s on 4 vCPUs (AMD EPYC)."]}}